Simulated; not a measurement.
{"what": "One Xe atom of 50 eV hits bare Si(100), with buckled dimers (p(2×2)), along the normal, as an ion from a plasma would", "aimed_at": "point 1 of an evenly scattered sequence", "series": "Other records change one of the energy, the projectile, the angle, the aim and the surface.", "method": "Born–Oppenheimer dynamics on r²SCAN forces from plane-wave PAW DFT in VASP, at a cutoff of 400 eV, with the PAW files Si_GW, H_GW and Xe_GW, the Γ point, Gaussian smearing of 0.08 eV and no dipole correction. Our script moved the atoms by velocity Verlet, with a varying time step. The slab was relaxed in r²SCAN, to forces of 0.04 eV/Å, and starts at rest, with no thermal or zero-point motion. The Xe arrives as a neutral atom with 50 eV far from the surface, and stands for an ion that has been neutralised on its way in. The atoms at the slab's back are on weak springs, with friction and a mass of at least 16 daltons, so that they take up the shock as a deep solid would. Atoms over 6.1 Å to the side of the first contact have a weaker friction, which takes up what would have spread sideways, unless the projectile has touched them or they're off their sites. Spin-polarised states are tried as atoms come loose. They're also tried every 70 steps while a bond is broken. From 703 fs on, up to 32 more trials come every four steps while a recoil of B, C, N, O, S, Se, Mo or W that has been torn from its bonds has no moment, or has come back with a high spin (when a lower one is tried), and up to 20 of them every ten steps while a bond is broken and there's no spin. A torn recoil counts as loose. If a trial's state is lower, and the atom or group that gains the moment is loose, that gets the difference back as motion, having been pulled back by too high a state. Otherwise the difference is lost. Whatever comes clear of the slab is taken out of the cell, and its energy is corrected for the rest of its way by calculating it and the slab apart. The run ends 60 fs after the last atom had 1 eV or was on its way out, or at a limit of time or steps. It goes on for up to 510 fs after the hardest collision while a halogen, or a projectile heavier than He, is driven in and most of the energy is potential, since it may then rebound. This one reached its limit at 703 fs, and was continued while something was on its way out, for up to half as long again. If a bond has changed, an atom other than H is over 2 Å from its place, or the slab has gained or lost an atom, it's then relaxed with its back held, which is a sudden quench.", "surface": "The slab was cut from the bulk crystal, with 7 atomic layers and an H-capped back. The lowest 2 layers and their H are held. The p(2×2) buckling stands in for the real face's closely related c(4×2). For this impact it was repeated sideways, to 2 times the area and thickened by 2.7 Å of its crystal. The cell is Si₁₄₄H₃₂, over 236 Å², and 11.9 Å thick. Here only 64 atoms count as its back, and the rest are free.", "known_errors": "This is one trajectory, and no yield or mean. The first collision changes smoothly with the aim and the energy, but what leaves and what damage stays can change wholly with a shift of a few tenths of an Å, as a real surface's vibrations would bring. The surface is undamaged, where one under a plasma is soon disordered. The electrons stay in their ground state, so an ion's neutralisation energy and any heating of the electrons are left out. Along the part of its path that lies no more than 1 Å outside the slab, Lindhard and Scharff's formula puts the projectile's loss to them at 2.5 eV (5% of its energy), which is only a rough guide for so slow an atom. The usual cells' sizes and frictions were tested with the learned potential NEP89 and a ZBL repulsion, on 780 impacts of Ar at 25 to 75 eV on 13 surfaces, against cells of about 800 to 1,500 atoms, which for the amorphous ones were wider but no deeper. The projectile's fate was the same in 97%, and the energy that it kept differed by a mean 0.4% of the impact's. Where either cell lost an atom off its top, both lost as many in about 70%. The counts of broken bonds differed by 28% of their mean. This sort of impact hasn't been checked against measurements.", "doubts": ["Some of these results are doubtful; see the notes after them."], "depths": "Depths count down from the host's top, which is the highest atom of its own elements in the slab at rest, outside any loose molecule, and are negative above that. Bonds are judged by distance.", "first_atoms_near_the_line_of_flight_in_r²SCAN": [{"atom": "Si", "depth_Å": 0.0, "off_the_line_by_Å": 1.79, "bonded_to": "3 Si", "its_shortest_bond_Å": 2.32}, {"atom": "Si", "depth_Å": 1.43, "off_the_line_by_Å": 0.84, "bonded_to": "4 Si", "its_shortest_bond_Å": 2.33}, {"atom": "Si", "depth_Å": 2.67, "off_the_line_by_Å": 1.49, "bonded_to": "4 Si", "its_shortest_bond_Å": 2.38}, {"atom": "Si", "depth_Å": 4.08, "off_the_line_by_Å": 1.92, "bonded_to": "4 Si", "its_shortest_bond_Å": 2.37}], "outcome_in_r²SCAN": "The Xe hasn't left by the end, when it's 1.6 Å above the host's top, with 1.3 eV of kinetic energy. Once relaxed it lies 1.4 Å above the host's top, 3.99 Å from the nearest Si. Nothing leaves within 1051 fs. Once relaxed, atoms of the slab that have moved by over 1 Å: 8 Si (the deepest began 6.9 Å beneath the host's top). The furthest move is 2.89 Å. Bonds between its remaining atoms that are broken: 13 Si–Si. New ones: 18 Si–Si (2.29 to 2.71 Å).", "the_trajectory_in_r²SCAN": {"fs": 1051, "steps": 378, "the_projectile's_greatest_depth_Å": 5.56, "its_closest_approaches_Å": {"Si": 1.98}, "falls_to_a_lower_electronic_state": ["0.03 eV at 556 fs", "0.03 eV at 859 fs"], "greatest_kinetic_energy_of_one_of_the_slab's_atoms_eV": {"Si": {"in_the_trajectory": 9.09, "from_a_head-on_collision_of_two_free_atoms": 29.03}}, "where_the_energy_is_at_the_end_eV": {"the_motion_of_all_that_left": 0.0, "the_motion_of_all_that_stayed": 6.02, "potential_energy": 13.35, "taken_up_by_friction": 30.75, "lost_in_changes_of_electronic_state": 0.06, "lost_by_the_total's_error": -0.18}, "some_steps": {"columns": ["fs", "the projectile's depth, Å", "its kinetic energy, eV", "its nearest atom, Å", "the slab's kinetic energy, eV", "the potential energy, eV"], "rows": [[1.3, -3.74, 50.01, "Si 4.14", 0.0, -0.01], [8.9, -3.09, 49.92, "Si 3.57", 0.0, 0.07], [16.5, -2.44, 49.53, "Si 3.03", 0.01, 0.45], [24.1, -1.79, 48.31, "Si 2.58", 0.1, 1.58], [31.9, -1.14, 45.44, "Si 2.27", 0.61, 3.94], [40.1, -0.5, 40.09, "Si 2.21", 2.39, 7.51], [48.9, 0.14, 31.74, "Si 1.98", 7.28, 10.98], [175.0, 4.51, 3.12, "Si 2.83", 10.5, 34.87], [457.0, 3.41, 1.14, "Si 3.01", 11.66, 23.47], [751.0, 1.27, 0.92, "Si 3.44", 5.97, 18.63], [1045.0, -1.48, 1.32, "Si 3.66", 4.46, 13.71]]}}, "the_hardest_collision": {"about": "The step with the greatest force on the projectile, before anything had left. Its potential energy counts from the slab at rest and the projectile far away, and is a single point in each method on r²SCAN's structures. ", "fs": 48.9, "depth_Å": 0.14, "nearest_atom": "Si", "distance_Å": 1.98, "r²SCAN_force_eV_per_Å": 19.0, "the_projectile's_kinetic_energy_eV": 31.74, "potential_energy_eV": {"r²SCAN": 10.98, "r²SCAN+rVV10": 10.7, "PBEsol": 9.8, "RPBE": 11.39}, "the_methods'_spread": "1.59 eV, which is 3% of the impact's energy"}, "afterwards": {"about": "The slab was relaxed in r²SCAN to forces of 0.06 eV/Å, which can leave a few tenths of an eV of strain. The lasting energy is that of this slab over the untouched slab's and the free projectile's. The other methods' are single points on r²SCAN's structures. One k-point couples the damage to its periodic images, so each method's value includes +1.64 eV, by which a shifted 2×2 mesh changes r²SCAN's on the same structures.", "lasting_energy_eV (negative is downhill)": {"r²SCAN": 10.0, "r²SCAN+rVV10": 9.78, "PBEsol": 7.75, "RPBE": 9.12}, "methods_on_its_sign": "they agree", "starting_places_with_no_like_atom_within_1_Å": "8 Si", "the_projectile's_place": "0.89 0.25 1.38", "the_furthest_moves_of_over_1_Å": ["Si from 1.39 -0.53 -2.67 to 3.61 -1.86 -3.97", "Si from -1.32 2.18 -2.98 to -0.42 0.12 -3.68", "Si from -0.12 0.83 -1.43 to -1.11 2.64 -1.85", "Si from 4.11 -3.25 -2.98 to 3.05 -4.52 -2.20", "Si from -1.78 -0.08 0.00 to -1.78 0.32 -1.75", "Si from 2.73 0.85 -4.08 to 1.43 1.73 -3.63", "Si from -1.27 -0.59 -5.55 to -2.27 -0.36 -6.60", "Si from -2.65 -1.92 -6.90 to -2.02 -2.55 -6.22"]}, "starting_structure": {"about": "36 atoms at and beneath the first contact, relaxed in r²SCAN. All places are in Cartesian Å, with x and y from the aim, and z from the host's top. The line of flight crosses x = y = 0 at z = 1.99.", "cell": [[10.872, 10.872, 0.0], [-10.872, 10.872, 0.0], [0.0, 0.0, 25.9]], "r²SCAN_gap_on_these_k-points_eV": 0.43, "atoms": ["Si -1.78 -0.08 0.00", "Si 3.65 5.36 0.00", "Si 3.65 -5.51 0.00", "Si -0.88 4.45 -0.01", "Si 4.55 -0.98 -0.01", "Si -6.32 -0.98 -0.01", "Si -0.88 -6.42 -0.01", "Si -4.76 -2.54 -0.70", "Si 6.12 -2.54 -0.70", "Si 0.69 2.89 -0.71", "Si 2.09 -3.95 -0.71", "Si -3.34 1.48 -0.71", "Si -0.12 0.83 -1.43", "Si -2.70 -1.73 -1.43", "Si 2.74 3.70 -1.44", "Si 2.91 -1.90 -1.45", "Si -2.53 3.54 -1.45", "Si 0.04 -4.76 -1.45", "Si -5.40 0.67 -1.45", "Si 5.47 0.67 -1.45", "Si 0.04 6.11 -1.45", "Si -1.33 -3.25 -2.67", "Si 1.39 -0.53 -2.67", "Si 4.11 2.19 -2.68", "Si -1.32 2.18 -2.98", "Si -4.04 -0.53 -2.98", "Si 1.39 4.90 -2.98", "Si 4.11 -3.25 -2.98", "Si 0.05 -1.92 -4.08", "Si 2.73 0.85 -4.08", "Si -2.71 -4.59 -4.08", "Si -2.66 0.81 -4.31", "Si 0.01 3.57 -4.31", "Si -1.27 -0.59 -5.55", "Si 1.41 2.17 -5.55", "Si 1.37 -3.23 -5.55"]}, "notes_on_the_results": {"doubts": ["The run reached its limit of time at 703 fs, and was stopped at 1051, while an atom was still fast or loose or might rebound, so more might yet have happened."]}, "run_times": ["r²SCAN relaxation in VASP (176 atoms): 1,310 s on 32 vCPUs (Intel Xeon).", "single points of a free atom or molecule in VASP, in several spin states (r²SCAN) (1 atoms): 139 s on 16 vCPUs (AMD EPYC).", "a leg of a r²SCAN trajectory in VASP, 9 runs (177 atoms): 2,997 to 7,407 s each on 32 vCPUs (AMD EPYC, Intel Xeon).", "single points in VASP (r²SCAN, r²SCAN+rVV10, PBEsol, RPBE), 3 runs (176 to 177 atoms): 286 to 564 s each on 32 vCPUs (AMD EPYC).", "single points of a free atom or molecule in VASP, in several spin states (r²SCAN, r²SCAN+rVV10, PBEsol, RPBE) (1 atoms): 111 s on 16 vCPUs (AMD EPYC).", "r²SCAN relaxation in VASP, after an impact (177 atoms): 4,061 s on 32 vCPUs (Intel Xeon).", "single point in VASP (r²SCAN), 2 runs (176 to 177 atoms): 392 to 540 s each on 32 vCPUs (Intel Xeon).", "r²SCAN single point in VASP, with Bader's charges by critic2 (176 atoms): 283 s on 32 vCPUs (AMD EPYC)."]}